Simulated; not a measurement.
{"material": "P6₃mc CdS(0001)A on R-3c Fe₂O₃(0001)", "family": "junctions of semiconductors and insulators", "design": {"substrate": "Fe2O3", "film": "CdS", "fit": 1}, "method": "One abrupt interface between two stoichiometric slabs in vacuum, at 0 K, with the film strained to the substrate. Indices are on the axes of each space group's standard setting. Each crystal was relaxed beforehand in r²SCAN+rVV10 in VASP. The learned potential PET-MAD ranked its faces and endings, and with D3 chose the arrangement, and but for magnetic metals and some other magnets set the film's thinning and inner displacements and each slab's far face, which DFT holds as they are. r²SCAN+rVV10 in our DFT code (PAW, 480 eV, dipole correction) relaxed up to 6 Å on each side of the interface, and the same atoms of each slab alone, for up to three pairs of endings. The values are those of the pair with the highest work of separation less the cost of its two cuts, which is the potential's less what the bare slabs gain in DFT. Band edges are those of the unstrained bulk crystals in HSE06, plus any spin–orbit shift from r²SCAN in VASP, lined up by the atoms' potentials in each slab's middle, and followed to the interface along any field there.", "check_against_measurements": {"summary": "The valence offsets were compared with published measurements on 103 pairs, whatever face was measured, and the conduction offsets on 40, many of them derived from measured gaps. They were 0.91 and 0.93 eV off (root mean square). Half of the valence offsets were within 0.38 eV, but 19 missed by over 1 eV, and the worst by 3.9 eV. Sorted afterwards, those with a face that is said to be made neutral by a partly filled plane, or with a warning of a field, did no better than predicting no change, and those with a gap of over 6 eV were about 1.2 eV off. The work and the dipole are unchecked. About a fifth of the library was added after this comparison: most of its magnets, ordered alloys and semimetals, every crystal of over 24 atoms, and those with Pr, Nd or a noble gas.", "properties": {"valence offset": {"bar": "missed, with a mean error in a change of 0.92 eV, against a bar of 0.35 and 1.76 for predicting no change", "least_change_taken_as_resolved": "0.95 eV"}, "conduction offset": {"bar": "missed, with a mean error in a change of 0.70 eV, against a bar of 0.35 and 1.42 for predicting no change", "least_change_taken_as_resolved": "0.95 eV"}}}, "known_limit": "Our DFT code often warns that a k-mesh, which is shifted off Γ, lacks the crystal's symmetry. For 107 bulk crystals with that warning, the HSE06 gaps were within 0.1 eV of VASP's. Its effect on the slabs is untested.", "warnings": ["HSE06 can miss a magnet's gap by over 1 eV. It makes those of iron(III)'s and chromium(III)'s oxides too wide, and those of manganese(II)'s compounds too narrow.", "Nothing tests how far the two crystals would react in time, or whether this interface could be grown. Other faces, endings or oxygen contents can give very different values."], "caution": "Some of these results are doubtful; see the notes after them.", "substrate": {"formula": "Fe2O3", "space_group": "R-3c", "lattice_lengths_A": [4.993, 4.993, 13.698], "face": "(0001)", "cells_in_the_ending": 1, "outer_planes_before_relaxing": "Fe, O₃ at 0.8 Å, Fe at 1.7 Å, Fe at 2.3 Å", "on_the_relaxed_bare_face": "each element's outermost atom lies at a depth of 0.0 Å for Fe and 0.3 Å for O", "space_group_note": "The group is that without the spins. The cell was relaxed in a magnetic order of lower symmetry.", "hse06_gap_eV": 3.44, "r2scan_rvv10_gap_without_spin_orbit_coupling_eV": 1.54, "spin_orbit_coupling_included": false, "bare_ionisation_energy_eV": 5.93, "bare_electron_affinity_eV": 2.49}, "film": {"formula": "CdS", "space_group": "P6_3mc", "lattice_lengths_A": [4.149, 4.149, 6.761], "face": "(0001)A", "cells_in_the_ending": 4, "outer_planes_before_relaxing": "Cd₃, S₄ at 0.8 Å", "on_the_relaxed_bare_face": "each element's outermost atom lies at a depth of 0.0 Å for S and 0.0 Å for Cd", "note": "The lattice lengths are the unstrained crystal's, and the bare levels the strained film's.", "hse06_gap_eV": 2.19, "r2scan_rvv10_gap_without_spin_orbit_coupling_eV": 1.59, "spin_orbit_coupling_included": true, "bare_ionisation_energy_eV": 6.29, "bare_electron_affinity_eV": 4.1}, "fit": "4 cells of CdS(0001)A on 3 of Fe₂O₃(0001), with [2-1-10] along [10-10], in 64.8 Å² and 206 atoms; the film is strained by +4.2% and +4.2% in the plane and −4.2% along its normal", "values": {"valence_offset_eV": 0.22, "conduction_offset_eV": -1.03, "work_of_separation_J_per_m2": 1.15, "shortest_distance_across_A": 2.3, "interface_dipole_eV": 0.59, "alignment": "straddling (type I), with the lower conduction edge in CdS and the higher valence edge in CdS"}, "standard_errors": {"valence_offset_eV": 0.1, "conduction_offset_eV": 0.1, "interface_dipole_eV": 0.1}, "definitions": {"valence_offset_eV": "The film's valence edge less the substrate's.", "conduction_offset_eV": "The film's conduction edge less the substrate's.", "work_of_separation_J_per_m2": "The energy to part the interface into two relaxed slabs, with the film still strained.", "shortest_distance_across_A": "The shortest distance between an atom of the substrate and one of the film.", "interface_dipole_eV": "How far joining raises the film's levels against the substrate's, from where a common vacuum level puts them.", "standard_errors": "Rough allowances for tied endings, a field in a slab, charge in r²SCAN's bands or a semimetal's gap on the k-mesh. They aren't statistical, and leave out the method's own error."}, "search": ["the learned potential PET-MAD, with D3's dispersion, relaxed 32 placings of 2 pairs of endings, and has a work of separation of 0.96 J/m² for this one", "Fe₂O₃ ends, before relaxing and in one cell of its face, in Fe, O₃ at 0.8 Å, Fe at 1.7 Å, Fe at 2.3 Å", "CdS(0001)A is made neutral by a partly filled outer plane, and ends, before relaxing and in 4 cells of its face, in Cd₃, S₄ at 0.8 Å", "the potential has no spin, and was given Ga in place of Fe"], "other_endings": ["in the same DFT with CdS ending in S, Cd₄ at 2.5 Å, which ranks 0.91 J/m² behind: valence offset −0.32 eV, conduction offset −1.57 eV, dipole +0.38 eV and work of separation 0.49 J/m², with a bare ionisation energy of 6.63 eV for CdS and S–Fe nearest across (its joined cell's furthest atom, of S, moved 2.89 Å; less sure, for a field in a slab, states deep in a bare slab's gap, a rearranged joined cell and a rearranged bare slab)"], "bonding": "shortest distance across 2.30 Å (Cd–O, the film's atom first); contacts within 1.17 times their covalent radii and 0.7 Å of both atoms' shortest: Cd–O 3.1 per nm² at 2.30–2.32 Å, S–Fe 4.6 per nm² at 2.32–2.44 Å, Cd–Fe 1.5 per nm² at 3.16 Å", "magnetism": ["bulk Fe₂O₃ is antiferromagnetic, with 3.9 µB on Fe, which came lowest from 10 collinear starts in VASP's r²SCAN before it was relaxed, by 102 meV for each magnetic atom; longer and non-collinear orders weren't tried, and the real crystal's may differ", "in our DFT code's spheres, which differ from VASP's, its magnetic atoms nearest the interface have 3.3 to 3.4 µB on Fe, against 3.3 µB on Fe at the bare face; inside the slab they have 3.7 µB on Fe", "Fe₂O₃'s cells are counted as magnetic ones, and its slab's moments needn't cancel", "with spins started as in the bulk, the joined cell has 0.0 µB, and its parts 0.0"], "moments_of_the_structures_atoms_bohr_magnetons": [3.33, -0.02, -0.02, -0.02, -3.63, -3.76, 0.03, 0.03, 0.03, 3.68, 3.69, 0.0, 0.0, 0.0, -3.68, -3.68, -0.0, -0.0, -0.0, 3.69, 3.69, 0.0, 0.0, 0.0, -3.69, -3.69, -0.0, -0.0, -0.0, 3.69, 3.69, 0.0, 0.0, 0.0, -3.69, -3.69, -0.0, 0.0, 0.0, 3.69, 3.67, 0.0, -0.01, -0.01, -3.73, -3.59, -0.02, -0.0, -0.0, 3.42, 3.33, -0.02, -0.02, -0.02, -3.63, -3.76, 0.03, 0.03, 0.03, 3.68, 3.69, 0.0, 0.0, 0.0, -3.68, -3.69, -0.0, -0.0, -0.0, 3.69, 3.69, 0.0, 0.0, 0.0, -3.69, -3.69, -0.0, -0.0, -0.0, 3.69, 3.69, 0.0, 0.0, 0.0, -3.69, -3.69, 0.0, 0.0, 0.0, 3.66, 3.68, 0.02, 0.0, 0.01, -3.73, -3.69, 0.01, -0.07, -0.0, 3.32, 3.33, -0.02, -0.02, -0.02, -3.63, -3.76, 0.03, 0.03, 0.03, 3.68, 3.69, 0.0, 0.0, 0.0, -3.68, -3.68, -0.0, -0.0, -0.0, 3.69, 3.69, 0.0, 0.0, 0.0, -3.69, -3.69, -0.0, -0.0, -0.0, 3.69, 3.69, 0.0, 0.0, 0.0, -3.69, -3.69, -0.0, -0.0, -0.0, 3.68, 3.67, -0.0, -0.0, 0.01, -3.71, -3.65, -0.01, 0.01, -0.01, 3.41, -0.0, -0.0, -0.0, 0.0, -0.0, -0.0, 0.0, 0.0, 0.0, -0.0, 0.0, 0.0, 0.0, 0.0, 0.0, 0.0, 0.0, 0.0, 0.0, 0.0, 0.0, 0.0, 0.0, 0.0, 0.0, 0.0, 0.0, 0.0, 0.0, 0.0, 0.0, 0.0, 0.0, 0.0, 0.0, 0.0, 0.0, 0.0, 0.0, 0.0, 0.0, 0.0, 0.01, 0.01, 0.01, 0.0, 0.0, 0.01, 0.01, 0.04, 0.01, 0.06, 0.1, 0.0, 0.0, 0.01], "structure": {"cell_A": [[0.0, 8.647, 0.0], [-7.489, -4.324, 0.0], [0.0, 0.0, 57.6]], "symbols": "Fe O O O Fe Fe O O O Fe Fe O O O Fe Fe O O O Fe Fe O O O Fe Fe O O O Fe Fe O O O Fe Fe O O O Fe Fe O O O Fe Fe O O O Fe Fe O O O Fe Fe O O O Fe Fe O O O Fe Fe O O O Fe Fe O O O Fe Fe O O O Fe Fe O O O Fe Fe O O O Fe Fe O O O Fe Fe O O O Fe Fe O O O Fe Fe O O O Fe Fe O O O Fe Fe O O O Fe Fe O O O Fe Fe O O O Fe Fe O O O Fe Fe O O O Fe Fe O O O Fe Fe O O O Fe Cd S S S S Cd Cd Cd Cd S S S S Cd Cd Cd Cd S S S S Cd Cd Cd Cd S S S S Cd Cd Cd Cd S S S S Cd Cd Cd Cd S S S S Cd Cd Cd Cd S S S S Cd Cd Cd", "substrate_atoms": 150, "positions_from_the_learned_potential_A": [[-4.99, 0.0, 7.09], [-1.67, 2.76, 7.22], [-4.05, 1.5, 7.22], [-1.77, 0.06, 7.22], [-4.99, 2.88, 8.1], [-2.5, 1.44, 8.46], [-5.77, 1.54, 9.45], [-3.45, 2.88, 9.46], [-5.76, 4.22, 9.46], [-2.5, 4.32, 10.32], [-4.99, 2.88, 10.86], [-4.23, 1.33, 11.7], [-1.53, 0.0, 11.7], [-6.72, 3.0, 11.7], [-2.5, 1.44, 12.54], [-4.99, 0.0, 13.15], [-3.26, 0.11, 13.98], [-0.96, 1.44, 13.98], [-3.26, 2.77, 13.98], [-4.99, 2.88, 14.82], [-2.5, 1.44, 15.43], [-4.23, 4.21, 16.27], [-6.53, 2.88, 16.27], [-4.23, 1.55, 16.27], [-2.5, 4.32, 17.1], [-4.99, 2.88, 17.71], [-3.26, 3.0, 18.55], [-3.46, 0.0, 18.55], [-5.76, 1.33, 18.55], [-2.5, 1.44, 19.39], [-4.99, 0.0, 20.0], [-1.73, 2.77, 20.83], [-4.03, 1.44, 20.83], [-1.73, 0.11, 20.83], [-4.99, 2.88, 21.67], [-2.5, 1.44, 22.28], [-5.76, 1.55, 23.12], [-3.46, 2.88, 23.12], [-5.76, 4.21, 23.12], [-2.49, 4.32, 23.95], [-5.0, 2.9, 24.51], [-4.21, 1.36, 25.33], [-1.53, 0.01, 25.36], [-6.74, 3.0, 25.36], [-2.5, 1.45, 26.31], [-4.99, 0.02, 26.63], [-3.34, 0.18, 27.5], [-0.93, 1.41, 27.61], [-3.27, 2.84, 27.69], [-5.07, 2.85, 28.07], [-7.49, -4.32, 7.09], [-4.16, -1.56, 7.22], [-6.55, -2.82, 7.22], [-4.26, 4.39, 7.22], [-7.49, -1.44, 8.1], [-4.99, -2.88, 8.46], [-0.77, 1.54, 9.45], [-5.94, -1.44, 9.46], [-0.77, 4.22, 9.46], [-4.99, -0.0, 10.32], [-0.0, 2.88, 10.86], [-6.72, -3.0, 11.7], [-4.03, 4.32, 11.7], [-1.73, 3.0, 11.7], [-4.99, -2.88, 12.54], [-7.49, -4.32, 13.15], [-5.76, 4.44, 13.98], [-3.46, 5.76, 13.98], [-5.76, -1.55, 13.98], [-0.0, 2.88, 14.82], [-4.99, -2.88, 15.43], [-6.72, -0.11, 16.27], [-1.53, 2.88, 16.27], [-6.72, -2.77, 16.27], [-4.99, -0.0, 17.1], [-7.49, -1.44, 17.71], [-5.76, -1.33, 18.55], [-5.95, 4.32, 18.55], [-0.77, 1.33, 18.55], [-4.99, -2.88, 19.39], [-7.49, -4.32, 20.0], [-4.23, -1.55, 20.83], [-6.53, -2.88, 20.83], [-4.23, 4.44, 20.83], [-0.0, 2.88, 21.67], [-4.99, -2.88, 22.28], [-0.77, 1.55, 23.12], [-5.95, -1.44, 23.12], [-0.77, 4.21, 23.12], [-4.99, -0.0, 23.91], [-0.0, 2.87, 24.52], [-6.71, -3.01, 25.37], [-4.05, 4.33, 25.41], [-1.75, 3.0, 25.39], [-4.97, -2.86, 26.34], [-0.03, 8.62, 26.68], [-5.91, 4.43, 27.7], [-3.4, 5.79, 27.57], [-5.65, -1.49, 27.5], [-7.35, -1.49, 28.02], [-2.5, 4.32, 7.09], [-6.66, 2.76, 7.22], [-1.56, 5.82, 7.22], [-6.76, 0.06, 7.22], [-2.5, 7.21, 8.1], [-0.0, 5.76, 8.46], [-3.27, 5.87, 9.45], [-0.95, 7.2, 9.46], [-3.27, -0.1, 9.46], [-0.0, 8.65, 10.32], [-2.5, -1.44, 10.86], [-1.73, 5.65, 11.7], [-6.53, 0.0, 11.7], [-4.23, -1.33, 11.7], [-0.0, 5.76, 12.54], [-2.5, 4.32, 13.15], [-0.77, 4.44, 13.98], [-5.95, 1.44, 13.98], [-0.77, 7.09, 13.98], [-2.5, -1.44, 14.82], [-7.49, 1.44, 15.43], [-1.73, -0.11, 16.27], [-4.03, -1.44, 16.27], [-1.73, 5.88, 16.27], [-0.0, -0.0, 17.1], [-2.5, -1.44, 17.71], [-0.77, 7.32, 18.55], [-0.96, 4.32, 18.55], [-3.26, 5.65, 18.55], [-0.0, 5.76, 19.39], [-2.5, 4.32, 20.0], [-6.72, 2.77, 20.83], [-1.53, 5.76, 20.83], [-6.72, 0.11, 20.83], [-2.5, -1.44, 21.67], [-7.49, 1.44, 22.28], [-3.26, 5.88, 23.12], [-0.96, 7.21, 23.12], [-3.26, -0.11, 23.12], [-0.0, 0.0, 23.93], [-2.5, -1.44, 24.52], [-1.72, 5.64, 25.35], [-6.54, 0.01, 25.31], [-4.23, -1.32, 25.3], [-0.01, 5.75, 26.26], [-2.51, 4.35, 26.75], [-0.78, 4.38, 27.6], [-5.98, 1.38, 27.52], [-0.78, 7.12, 27.67], [-2.58, -1.33, 28.13], [-1.01, 2.4, 50.51], [-2.19, 0.35, 49.67], [-2.19, 4.47, 49.68], [-6.0, 2.41, 49.85], [-6.12, -1.92, 49.67], [-3.5, -1.92, 49.16], [-3.72, 2.42, 48.85], [-7.13, 0.44, 48.86], [-7.14, 4.37, 48.85], [-3.5, -1.92, 46.57], [-3.51, 2.41, 46.34], [-7.24, 0.25, 46.34], [-7.23, -4.09, 46.34], [-2.25, 0.25, 45.75], [-2.25, 4.57, 45.75], [-5.99, 2.41, 45.75], [-5.99, -1.92, 45.75], [-2.25, 0.25, 43.2], [-2.25, 4.57, 43.2], [-5.99, 2.41, 43.2], [-5.99, -1.92, 43.2], [-3.5, -1.92, 42.52], [-3.5, 2.41, 42.52], [-7.24, 0.25, 42.52], [-7.24, -4.08, 42.52], [-3.5, -1.92, 39.96], [-3.5, 2.41, 39.96], [-7.24, 0.25, 39.96], [-7.24, -4.08, 39.96], [-2.25, 0.25, 39.28], [-2.25, 4.57, 39.28], [-5.99, 2.41, 39.28], [-5.99, -1.92, 39.28], [-2.25, 0.25, 36.72], [-2.25, 4.57, 36.72], [-5.99, 2.41, 36.72], [-5.99, -1.92, 36.72], [-3.5, -1.92, 36.04], [-3.5, 2.41, 36.04], [-7.24, 0.25, 36.04], [-7.24, -4.08, 36.04], [-3.63, -1.98, 33.51], [-3.38, 2.32, 33.49], [-7.23, 0.34, 33.5], [-7.23, -4.07, 33.45], [-2.27, 0.06, 32.83], [-2.23, 4.57, 32.79], [-5.86, 2.45, 32.96], [-6.07, -1.83, 32.77], [-2.17, -0.21, 30.28], [-2.59, 4.74, 30.37], [-5.77, 2.46, 30.34], [-7.15, -1.67, 30.35], [-2.39, 2.28, 29.77], [-0.33, 5.51, 29.55], [-7.1, 4.53, 29.85]], "relaxed_positions_A": [[-4.99, 0.0, 7.09], [-1.67, 2.76, 7.22], [-4.05, 1.5, 7.22], [-1.77, 0.06, 7.22], [-4.99, 2.88, 8.1], [-2.5, 1.44, 8.46], [-5.77, 1.54, 9.45], [-3.45, 2.88, 9.46], [-5.76, 4.22, 9.46], [-2.5, 4.32, 10.32], [-4.99, 2.88, 10.86], [-4.23, 1.33, 11.7], [-1.53, 0.0, 11.7], [-6.72, 3.0, 11.7], [-2.5, 1.44, 12.54], [-4.99, 0.0, 13.15], [-3.26, 0.11, 13.98], [-0.96, 1.44, 13.98], [-3.26, 2.77, 13.98], [-4.99, 2.88, 14.82], [-2.5, 1.44, 15.43], [-4.23, 4.21, 16.27], [-6.53, 2.88, 16.27], [-4.23, 1.55, 16.27], [-2.5, 4.32, 17.1], [-4.99, 2.88, 17.71], [-3.26, 3.0, 18.55], [-3.46, 0.0, 18.55], [-5.76, 1.33, 18.55], [-2.5, 1.44, 19.39], [-4.99, 0.0, 20.0], [-1.73, 2.77, 20.83], [-4.03, 1.44, 20.83], [-1.73, 0.11, 20.83], [-4.99, 2.88, 21.67], [-2.5, 1.44, 22.28], [-5.76, 1.55, 23.12], [-3.46, 2.88, 23.12], [-5.76, 4.21, 23.12], [-2.49, 4.32, 23.95], [-4.99, 2.89, 24.55], [-4.19, 1.35, 25.37], [-1.55, 0.01, 25.39], [-6.73, 2.98, 25.4], [-2.49, 1.44, 26.34], [-4.97, 0.02, 26.7], [-3.31, 0.1, 27.56], [-0.9, 1.41, 27.69], [-3.27, 2.82, 27.75], [-5.06, 2.84, 28.22], [-7.49, -4.32, 7.09], [-4.16, -1.56, 7.22], [-6.55, -2.82, 7.22], [-4.26, 4.39, 7.22], [-7.49, -1.44, 8.1], [-4.99, -2.88, 8.46], [-0.77, 1.54, 9.45], [-5.94, -1.44, 9.46], [-0.77, 4.22, 9.46], [-4.99, -0.0, 10.32], [-0.0, 2.88, 10.86], [-6.72, -3.0, 11.7], [-4.03, 4.32, 11.7], [-1.73, 3.0, 11.7], [-4.99, -2.88, 12.54], [-7.49, -4.32, 13.15], [-5.76, 4.44, 13.98], [-3.46, 5.76, 13.98], [-5.76, -1.55, 13.98], [0.0, 2.88, 14.82], [-4.99, -2.88, 15.43], [-6.72, -0.11, 16.27], [-1.53, 2.88, 16.27], [-6.72, -2.77, 16.27], [-4.99, 0.0, 17.1], [-7.49, -1.44, 17.71], [-5.76, -1.33, 18.55], [-5.95, 4.32, 18.55], [-0.77, 1.33, 18.55], [-4.99, -2.88, 19.39], [-7.49, -4.32, 20.0], [-4.23, -1.55, 20.83], [-6.53, -2.88, 20.83], [-4.23, 4.44, 20.83], [0.0, 2.88, 21.67], [-4.99, -2.88, 22.28], [-0.77, 1.55, 23.12], [-5.95, -1.44, 23.12], [-0.77, 4.21, 23.12], [-4.99, -0.0, 23.92], [-0.0, 2.87, 24.56], [-6.7, -3.0, 25.4], [-4.05, 4.31, 25.44], [-1.73, 2.98, 25.42], [-4.97, -2.87, 26.35], [-0.04, 8.61, 26.75], [-5.89, 4.41, 27.75], [-3.38, 5.81, 27.61], [-5.68, -1.49, 27.55], [-7.35, -1.48, 28.16], [-2.5, 4.32, 7.09], [-6.66, 2.76, 7.22], [-1.56, 5.82, 7.22], [-6.76, 0.06, 7.22], [-2.5, 7.21, 8.1], [-0.0, 5.76, 8.46], [-3.27, 5.87, 9.45], [-0.95, 7.2, 9.46], [-3.27, -0.1, 9.46], [-0.0, 8.65, 10.32], [-2.5, -1.44, 10.86], [-1.73, 5.65, 11.7], [-6.53, 0.0, 11.7], [-4.23, -1.33, 11.7], [0.0, 5.76, 12.54], [-2.5, 4.32, 13.15], [-0.77, 4.44, 13.98], [-5.95, 1.44, 13.98], [-0.77, 7.09, 13.98], [-2.5, -1.44, 14.82], [-7.49, 1.44, 15.43], [-1.73, -0.11, 16.27], [-4.03, -1.44, 16.27], [-1.73, 5.88, 16.27], [0.0, 0.0, 17.1], [-2.5, -1.44, 17.71], [-0.77, 7.32, 18.55], [-0.96, 4.32, 18.55], [-3.26, 5.65, 18.55], [0.0, 5.76, 19.39], [-2.5, 4.32, 20.0], [-6.72, 2.77, 20.83], [-1.53, 5.76, 20.83], [-6.72, 0.11, 20.83], [-2.5, -1.44, 21.67], [-7.49, 1.44, 22.28], [-3.26, 5.88, 23.12], [-0.96, 7.21, 23.12], [-3.26, -0.11, 23.12], [0.0, 0.0, 23.94], [-2.5, -1.44, 24.55], [-1.71, 5.65, 25.39], [-6.55, 0.02, 25.35], [-4.24, -1.35, 25.33], [-0.01, 5.75, 26.3], [-2.51, 4.35, 26.81], [-0.77, 4.38, 27.67], [-5.94, 1.4, 27.57], [-0.8, 7.13, 27.77], [-2.58, -1.37, 28.33], [-1.01, 2.41, 50.59], [-2.2, 0.36, 49.75], [-2.19, 4.47, 49.76], [-6.0, 2.42, 49.93], [-6.13, -1.91, 49.75], [-3.5, -1.91, 49.24], [-3.72, 2.42, 48.94], [-7.14, 0.44, 48.95], [-7.15, 4.38, 48.94], [-3.5, -1.91, 46.66], [-3.51, 2.42, 46.43], [-7.24, 0.26, 46.43], [-7.24, -4.08, 46.42], [-2.25, 0.25, 45.84], [-2.25, 4.58, 45.84], [-6.0, 2.41, 45.84], [-6.0, -1.91, 45.84], [-2.25, 0.25, 43.28], [-2.25, 4.58, 43.28], [-6.0, 2.42, 43.28], [-6.0, -1.91, 43.28], [-3.5, -1.91, 42.6], [-3.5, 2.42, 42.6], [-7.25, 0.25, 42.6], [-7.25, -4.07, 42.6], [-3.5, -1.91, 40.04], [-3.5, 2.41, 40.04], [-7.25, 0.25, 40.04], [-7.25, -4.07, 40.04], [-2.25, 0.25, 39.36], [-2.25, 4.58, 39.36], [-6.0, 2.41, 39.36], [-6.0, -1.91, 39.36], [-2.25, 0.25, 36.8], [-2.25, 4.58, 36.8], [-6.0, 2.42, 36.8], [-6.0, -1.91, 36.8], [-3.5, -1.91, 36.12], [-3.5, 2.42, 36.12], [-7.25, 0.25, 36.12], [-7.25, -4.07, 36.12], [-3.63, -1.96, 33.6], [-3.38, 2.34, 33.58], [-7.24, 0.34, 33.59], [-7.23, -4.08, 33.56], [-2.26, 0.08, 32.92], [-2.24, 4.58, 32.85], [-5.87, 2.45, 33.03], [-6.07, -1.84, 32.85], [-2.19, -0.11, 30.39], [-2.63, 4.78, 30.42], [-5.82, 2.46, 30.45], [-7.08, -1.65, 30.46], [-2.37, 2.34, 29.83], [-0.34, 5.5, 29.63], [-7.14, 4.54, 29.87]], "largest_force_eV_per_A": 0.055}, "notes_on_the_results": {"warnings": ["The slab of CdS carries a field, by which its levels are put 0.69 eV higher at the interface than in its middle. The values are less sure for that.", "Alone, the slab of CdS has states deep in its gap, as a face that isn't fully reconstructed does. Its bare levels, the dipole and the work may therefore be far from a real surface's, and so may the line-up where the crystals hardly bond."]}, "run_times": ["structure search with the learned potential PET-MAD and D3 (206 atoms): 509 s on 16 vCPUs (AMD EPYC).", "r²SCAN+rVV10 potentials and edges of a bulk crystal in our DFT code, 2 runs (4 to 10 atoms): 5 to 8 s each on 16 vCPUs (AMD EPYC, Intel Xeon).", "HSE06 band edges of a bulk crystal in our DFT code, 2 runs (4 to 10 atoms): 16 to 23 s each on 16 vCPUs (AMD EPYC, Intel Xeon).", "r²SCAN+rVV10 relaxation of a slab in our DFT code, 5 runs (56 to 206 atoms): 95 to 4,948 s each on 16 vCPUs (AMD EPYC, Intel Xeon).", "r²SCAN+rVV10 single point of a slab in our DFT code, 5 runs (56 to 206 atoms): 24 to 841 s each on 16 vCPUs (AMD EPYC, Intel Xeon)."]}